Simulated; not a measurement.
{"material": "R-3m Bi(0001) on R-3 In₆WO₁₂(0001)", "family": "metals on semiconductors and insulators", "design": {"substrate": "In6WO12", "film": "Bi", "fit": 1}, "method": "One abrupt interface between two stoichiometric slabs in vacuum, at 0 K, with the film strained to the substrate. Indices are on the axes of each space group's standard setting. Each crystal was relaxed beforehand in r²SCAN+rVV10 in VASP. The learned potential PET-MAD ranked its faces and endings, and with D3 chose the arrangement, and but for magnetic metals and some other magnets set the film's thinning and inner displacements and each slab's far face, which DFT holds as they are. r²SCAN+rVV10 in our DFT code (PAW, 480 eV, dipole correction) relaxed up to 6 Å on each side of the interface, and the same atoms of each slab alone, for up to three pairs of endings. The values are those of the pair with the highest work of separation less the cost of its two cuts, which is the potential's less what the bare slabs gain in DFT. Band edges are those of the unstrained bulk crystals in HSE06, plus any spin–orbit shift from r²SCAN in VASP, lined up by the atoms' potentials in each slab's middle, and followed to the interface along any field there.", "check_against_measurements": {"summary": "The barriers were compared with published measurements on 249 pairs, whatever face was measured and with a pair's two barriers related by its measured gap, and were 0.45 eV off for electrons and 0.53 for holes (root mean square), with the largest misses on wide gaps. Their differences between two substrates under one metal beat predicting none, though for electrons only narrowly without the gaps of over 5 eV, but those between two metals on one substrate didn't: they were 0.44 eV off against 0.38, though 70% of those measured at 0.2 eV or more had the right sign. The works were compared with those of 62 pairs, mostly from liquid drops on ceramics or glass and then raised by 28% (the median by which the solid metals' calculated surface energies exceed their liquids' measured surface tensions), and were 0.76 J/m² too high on average, most of all on nitrides, SiC and diamond, and their differences were worse than predicting none (1.04 against 0.54 J/m²). The dipole is unchecked. Where two metals' barriers were calculated to differ by 0.65 eV or more, the measured difference was typically a third of that, so a ranking of metals is the calculation's, and may not hold in real contacts. The 25 electron barriers that were calculated at 0.6 eV or less, with 1.5 eV or more for holes, were 0.5 eV too low on average. About a fifth of the library was added after this comparison: most of its magnets, ordered alloys and semimetals, every crystal of over 24 atoms, and those with Pr, Nd or a noble gas. Eleven electron barriers with those metals, seven of them Cr's, were then 0.77 eV off, or 0.43 without Cr on BN, which was 2.2 eV too low. Three more were stopped unfinished.", "properties": {"electron barrier": {"bar": "missed, with an error in a change of substrate of 0.63 eV, against a bar of 0.40 and 1.31 for predicting no change", "least_change_taken_as_resolved": "0.65 eV"}, "hole barrier": {"bar": "missed, with an error in a change of substrate of 0.80 eV, against a bar of 0.40 and 1.71 for predicting no change", "least_change_taken_as_resolved": "0.8 eV"}}, "failed": {"a barrier's change between two metals on one substrate": "an error of 0.44 eV, against a bar of 0.40 and 0.38 for predicting no change", "work of separation": "an error in a change of 1.04 J/m², against a bar of 0.45 and 0.54 for predicting no change"}}, "known_limit": "Against measurements of liquid metals on crystals with a gap, this method's works of separation did worse than predicting no change. They are those of ideal, clean faces, and can be many times the measured ones, above all on diamond, SiC and nitrides.", "warnings": ["Nothing tests how far the two crystals would react in time, or whether this interface could be grown. Other faces, endings or oxygen contents can give very different values."], "caution": "Some of these results are doubtful; see the notes after them.", "substrate": {"formula": "In6WO12", "space_group": "R-3", "lattice_lengths_A": [9.497, 9.497, 8.948], "face": "(0001)", "cells_in_the_ending": 1, "outer_planes_before_relaxing": "O₃, O₃ at 0.5 Å, In₃W at 0.9 Å, In₃ at 1.3 Å", "on_the_relaxed_bare_face": "each element's outermost atom lies at a depth of 0.0 Å for O, 0.8 Å for W and 0.9 Å for In", "hse06_gap_eV": 3.72, "r2scan_rvv10_gap_without_spin_orbit_coupling_eV": 2.7, "spin_orbit_coupling_included": true, "bare_ionisation_energy_eV": 8.07, "bare_electron_affinity_eV": 4.35}, "film": {"formula": "Bi", "space_group": "R-3m", "lattice_lengths_A": [4.524, 4.524, 12.052], "face": "(0001)", "cells_in_the_ending": 1, "outer_planes_before_relaxing": "Bi, Bi at 1.6 Å", "note": "The lattice lengths are the unstrained crystal's, and the bare levels the strained film's.", "bare_work_function_eV": 4.41}, "fit": "4 cells of Bi(0001) on 1 of In₆WO₁₂(0001), with [2-1-10] along [11-20], in 78.1 Å² and 157 atoms; the film is strained by +5.0% and +5.0% in the plane and −6.8% along its normal", "values": {"electron_barrier_eV": 0.41, "hole_barrier_eV": 3.31, "work_of_separation_J_per_m2": 0.41, "shortest_distance_across_A": 2.4, "interface_dipole_eV": -0.35}, "standard_errors": {}, "definitions": {"electron_barrier_eV": "The substrate's conduction edge less the Fermi level.", "hole_barrier_eV": "The Fermi level less the substrate's valence edge.", "work_of_separation_J_per_m2": "The energy to part the interface into two relaxed slabs, with the film still strained.", "shortest_distance_across_A": "The shortest distance between an atom of the substrate and one of the film.", "interface_dipole_eV": "How far joining raises the film's levels against the substrate's, from where a common vacuum level puts them."}, "search": ["the learned potential PET-MAD, with D3's dispersion, relaxed 32 placings, and has a work of separation of 0.52 J/m² for this one", "In₆WO₁₂ ends, before relaxing and in one cell of its face, in O₃, O₃ at 0.5 Å, In₃W at 0.9 Å, In₃ at 1.3 Å", "Bi ends, before relaxing and in one cell of its face, in Bi, Bi at 1.6 Å"], "other_endings": [], "bonding": "shortest distance across 2.40 Å (Bi–O, the film's atom first); contacts within 1.17 times their covalent radii and 0.7 Å of both atoms' shortest: Bi–O 1.3 per nm² at 2.40 Å, Bi–In 1.3 per nm² at 3.38 Å", "structure": {"cell_A": [[9.497, 0.0, 0.0], [-4.748, 8.224, 0.0], [0.0, 0.0, 44.8]], "symbols": "O O O O O O In In In W In In In O O O O O O O O O O O O In In In W In In In O O O O O O O O O O O O In In In W In In In O O O O O O O O O O O O In In In W In In In O O O O O O O O O O O O In In In W In In In O O O O O O O O O O O O In In In W In In In O O O O O O O O O O O O In In In W In In In O O O O O O Bi Bi Bi Bi Bi Bi Bi Bi Bi Bi Bi Bi Bi Bi Bi Bi Bi Bi Bi Bi Bi Bi Bi Bi", "substrate_atoms": 133, "positions_from_the_learned_potential_A": [[0.8, 1.42, 6.74], [-3.93, 6.83, 6.74], [3.12, 8.22, 6.74], [4.02, 0.94, 7.18], [3.56, 4.27, 7.18], [6.67, 3.01, 7.18], [5.52, 4.82, 7.65], [6.16, 1.03, 7.65], [2.56, 2.37, 7.65], [9.49, 0.0, 7.56], [-0.98, 3.37, 8.09], [-1.34, 7.39, 8.09], [2.32, 5.69, 8.09], [0.89, 7.21, 8.23], [1.05, 3.85, 8.23], [-1.94, 5.39, 8.23], [4.11, 6.69, 8.85], [8.49, 1.32, 8.85], [1.65, 0.22, 8.85], [5.49, 4.18, 9.73], [5.62, 1.39, 9.73], [3.14, 2.66, 9.73], [-0.86, 3.71, 10.25], [-1.11, 7.11, 10.25], [1.97, 5.63, 10.25], [0.88, 7.52, 10.57], [1.32, 3.7, 10.57], [-2.21, 5.23, 10.57], [4.75, 2.74, 10.81], [3.89, 6.21, 10.95], [8.17, 1.75, 10.96], [2.18, 0.27, 10.95], [0.85, 1.81, 11.34], [-3.61, 6.59, 11.34], [2.76, 8.05, 11.34], [4.09, 1.28, 11.83], [3.81, 4.05, 11.83], [6.35, 2.9, 11.83], [0.66, 6.95, 12.69], [0.94, 4.18, 12.69], [-1.6, 5.32, 12.69], [3.9, 6.42, 13.21], [8.36, 1.64, 13.21], [1.98, 0.16, 13.21], [0.86, 2.05, 13.56], [-3.4, 6.45, 13.56], [2.54, 7.94, 13.56], [0.0, 5.48, 13.75], [3.88, 0.69, 13.95], [3.4, 4.52, 13.95], [6.96, 3.02, 13.95], [5.6, 4.54, 14.3], [5.88, 1.1, 14.3], [2.76, 2.58, 14.3], [-0.66, 4.02, 14.81], [-0.94, 6.79, 14.81], [1.6, 5.64, 14.81], [0.66, 1.47, 15.68], [-3.81, 6.92, 15.68], [3.15, 8.06, 15.68], [3.9, 0.94, 16.19], [3.61, 4.38, 16.19], [6.73, 2.9, 16.19], [5.61, 4.8, 16.54], [6.1, 0.97, 16.54], [2.54, 2.46, 16.54], [0.0, 0.0, 16.74], [-0.86, 3.43, 16.93], [-1.35, 7.26, 16.93], [2.21, 5.76, 16.93], [0.85, 7.28, 17.29], [1.13, 3.85, 17.29], [-1.98, 5.32, 17.29], [4.09, 6.76, 17.8], [8.56, 1.3, 17.8], [1.6, 0.16, 17.8], [5.41, 4.21, 18.66], [5.69, 1.44, 18.66], [3.15, 2.58, 18.66], [-0.85, 3.68, 19.17], [-1.13, 7.12, 19.17], [1.98, 5.65, 19.17], [0.86, 7.54, 19.52], [1.35, 3.71, 19.52], [-2.21, 5.2, 19.52], [4.75, 2.74, 19.72], [3.88, 6.17, 19.92], [8.15, 1.78, 19.92], [2.21, 0.28, 19.92], [0.85, 1.8, 20.27], [-3.61, 6.59, 20.27], [2.76, 8.06, 20.27], [4.09, 1.28, 20.78], [3.81, 4.05, 20.78], [6.35, 2.9, 20.78], [0.68, 6.94, 21.66], [0.9, 4.16, 21.66], [-1.6, 5.35, 21.67], [3.9, 6.43, 22.16], [8.37, 1.61, 22.2], [1.99, 0.17, 22.16], [0.88, 2.03, 22.46], [-3.44, 6.47, 22.48], [2.56, 7.95, 22.5], [-0.01, 5.49, 22.66], [3.88, 0.71, 22.88], [3.41, 4.52, 22.86], [6.96, 3.0, 22.88], [5.6, 4.51, 23.23], [5.87, 1.09, 23.29], [2.77, 2.6, 23.27], [-0.73, 4.05, 23.78], [-0.87, 6.84, 23.77], [1.63, 5.57, 23.73], [0.72, 1.41, 24.6], [-3.78, 6.89, 24.61], [3.11, 7.97, 24.72], [3.84, 1.02, 25.28], [3.68, 4.4, 25.27], [6.7, 2.87, 25.24], [5.7, 4.85, 25.37], [6.05, 0.9, 25.46], [2.48, 2.6, 25.43], [0.05, 0.08, 25.76], [-0.82, 3.51, 25.85], [-1.42, 7.21, 25.8], [2.21, 5.91, 25.76], [0.73, 7.29, 26.32], [1.15, 4.02, 26.28], [-1.99, 5.25, 26.37], [3.94, 6.79, 26.83], [-0.72, 1.45, 26.73], [-3.18, 8.12, 26.78], [4.29, 0.81, 38.06], [1.91, 7.67, 36.57], [-0.45, 6.29, 34.12], [4.27, 0.84, 32.62], [-0.48, 3.42, 30.21], [-0.4, 6.25, 28.9], [-2.83, 4.92, 38.06], [-0.46, 3.55, 36.57], [6.67, 2.18, 34.12], [-2.82, 4.91, 32.64], [1.89, 7.68, 30.36], [6.57, 2.07, 28.78], [-0.46, 0.81, 38.06], [-2.84, 7.67, 36.57], [4.29, 6.29, 34.12], [-0.46, 0.83, 32.64], [4.27, 3.44, 30.26], [4.33, 6.38, 28.99], [1.92, 4.92, 38.06], [4.29, 3.55, 36.57], [1.92, 2.18, 34.12], [1.91, 4.91, 32.65], [-2.65, 7.74, 30.34], [1.97, 2.13, 28.76]], "relaxed_positions_A": [[0.8, 1.42, 6.74], [-3.93, 6.83, 6.74], [3.12, 8.22, 6.74], [4.02, 0.94, 7.18], [3.56, 4.27, 7.18], [6.67, 3.01, 7.18], [5.52, 4.82, 7.65], [6.16, 1.03, 7.65], [2.56, 2.37, 7.65], [9.49, 0.0, 7.56], [-0.98, 3.37, 8.09], [-1.34, 7.39, 8.09], [2.32, 5.69, 8.09], [0.89, 7.21, 8.23], [1.05, 3.85, 8.23], [-1.94, 5.39, 8.23], [4.11, 6.69, 8.85], [8.49, 1.32, 8.85], [1.65, 0.22, 8.85], [5.49, 4.18, 9.73], [5.62, 1.39, 9.73], [3.14, 2.66, 9.73], [-0.86, 3.71, 10.25], [-1.11, 7.11, 10.25], [1.97, 5.63, 10.25], [0.88, 7.52, 10.57], [1.32, 3.7, 10.57], [-2.21, 5.23, 10.57], [4.75, 2.74, 10.81], [3.89, 6.21, 10.95], [8.17, 1.75, 10.96], [2.18, 0.27, 10.95], [0.85, 1.81, 11.34], [-3.61, 6.59, 11.34], [2.76, 8.05, 11.34], [4.09, 1.28, 11.83], [3.81, 4.05, 11.83], [6.35, 2.9, 11.83], [0.66, 6.95, 12.69], [0.94, 4.18, 12.69], [-1.6, 5.32, 12.69], [3.9, 6.42, 13.21], [8.36, 1.64, 13.21], [1.98, 0.16, 13.21], [0.86, 2.05, 13.56], [-3.4, 6.45, 13.56], [2.54, 7.94, 13.56], [0.0, 5.48, 13.75], [3.88, 0.69, 13.95], [3.4, 4.52, 13.95], [6.96, 3.02, 13.95], [5.6, 4.54, 14.3], [5.88, 1.1, 14.3], [2.76, 2.58, 14.3], [-0.66, 4.02, 14.81], [-0.94, 6.79, 14.81], [1.6, 5.64, 14.81], [0.66, 1.47, 15.68], [-3.81, 6.92, 15.68], [3.15, 8.06, 15.68], [3.9, 0.94, 16.19], [3.61, 4.38, 16.19], [6.73, 2.9, 16.19], [5.61, 4.8, 16.54], [6.1, 0.97, 16.54], [2.54, 2.46, 16.54], [0.0, 0.0, 16.74], [-0.86, 3.43, 16.93], [-1.35, 7.26, 16.93], [2.21, 5.76, 16.93], [0.85, 7.28, 17.29], [1.13, 3.85, 17.29], [-1.98, 5.32, 17.29], [4.09, 6.76, 17.8], [8.56, 1.3, 17.8], [1.6, 0.16, 17.8], [5.41, 4.21, 18.66], [5.69, 1.44, 18.66], [3.15, 2.58, 18.66], [-0.85, 3.68, 19.17], [-1.13, 7.12, 19.17], [1.98, 5.65, 19.17], [0.86, 7.54, 19.52], [1.35, 3.71, 19.52], [-2.21, 5.2, 19.52], [4.75, 2.74, 19.72], [3.88, 6.17, 19.92], [8.15, 1.78, 19.92], [2.21, 0.28, 19.92], [0.85, 1.8, 20.27], [-3.61, 6.59, 20.27], [2.76, 8.06, 20.27], [4.09, 1.28, 20.78], [3.81, 4.05, 20.78], [6.35, 2.9, 20.78], [0.69, 6.93, 21.63], [0.89, 4.16, 21.63], [-1.6, 5.37, 21.63], [3.9, 6.43, 22.14], [8.35, 1.63, 22.15], [1.99, 0.18, 22.14], [0.86, 2.05, 22.5], [-3.43, 6.48, 22.5], [2.54, 7.95, 22.53], [-0.01, 5.49, 22.66], [3.85, 0.73, 22.93], [3.43, 4.53, 22.89], [6.95, 2.99, 22.91], [5.61, 4.53, 23.21], [5.85, 1.1, 23.27], [2.76, 2.62, 23.26], [-0.71, 4.04, 23.75], [-0.88, 6.83, 23.76], [1.63, 5.6, 23.7], [0.71, 1.44, 24.59], [-3.79, 6.9, 24.59], [3.1, 8.04, 24.65], [3.82, 1.01, 25.24], [3.68, 4.41, 25.24], [6.72, 2.88, 25.19], [5.69, 4.85, 25.38], [6.05, 0.92, 25.47], [2.46, 2.58, 25.46], [0.02, 0.06, 25.78], [-0.82, 3.51, 25.86], [-1.41, 7.21, 25.84], [2.18, 5.9, 25.76], [0.72, 7.3, 26.29], [1.15, 4.04, 26.25], [-1.99, 5.25, 26.34], [3.87, 6.87, 26.75], [-0.7, 1.48, 26.72], [-3.19, 8.11, 26.77], [4.31, 0.78, 38.09], [1.93, 7.63, 36.6], [-0.44, 6.25, 34.15], [4.31, 0.8, 32.62], [-0.48, 3.41, 30.25], [-0.35, 6.2, 28.9], [-2.82, 4.89, 38.09], [-0.44, 3.52, 36.6], [6.69, 2.14, 34.15], [-2.77, 4.87, 32.65], [2.02, 7.57, 30.37], [6.62, 1.99, 28.76], [-0.44, 0.78, 38.09], [-2.82, 7.63, 36.6], [4.31, 6.25, 34.15], [-0.43, 0.77, 32.63], [4.31, 3.32, 30.37], [4.49, 6.19, 28.96], [1.93, 4.89, 38.09], [4.3, 3.52, 36.6], [1.94, 2.14, 34.15], [1.94, 4.87, 32.64], [-2.64, 7.7, 30.41], [1.99, 2.11, 28.78]], "largest_force_eV_per_A": 0.07}, "notes_on_the_results": {"warnings": ["Bi has few states at its Fermi level, which its faces, strain or doping can therefore move, and it's calculated without spin–orbit coupling."]}, "run_times": ["structure search with the learned potential PET-MAD and D3 (157 atoms): 531 s on 16 vCPUs (AMD EPYC).", "r²SCAN+rVV10 potentials and edges of a bulk crystal in our DFT code (19 atoms): 9 s on 16 vCPUs (Intel Xeon).", "HSE06 band edges of a bulk crystal in our DFT code (19 atoms): 12 s on 60 vCPUs (AMD EPYC).", "r²SCAN+rVV10 relaxation of a slab in our DFT code, 3 runs (24 to 157 atoms): 35 to 288 s each on 16 vCPUs (AMD EPYC).", "r²SCAN+rVV10 single point of a slab in our DFT code, 2 runs (133 to 157 atoms): 165 to 531 s each on 60 vCPUs (AMD EPYC, Intel Xeon).", "r²SCAN+rVV10 single point of a slab in our DFT code (24 atoms): 23 s on 16 vCPUs (AMD EPYC)."]}